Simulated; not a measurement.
{"material": "P6₃mc CdSe(10-10) on P-3m1 SnS₂(0001)", "family": "junctions of semiconductors and insulators", "design": {"substrate": "SnS2", "film": "CdSe", "fit": 1}, "method": "One abrupt interface between two stoichiometric slabs in vacuum, at 0 K, with the film strained to the substrate. Indices are on the axes of each space group's standard setting. Each crystal was relaxed beforehand in r²SCAN+rVV10 in VASP. The learned potential PET-MAD ranked its faces and endings, and with D3 chose the arrangement, and but for magnetic metals and some other magnets set the film's thinning and inner displacements and each slab's far face, which DFT holds as they are. r²SCAN+rVV10 in our DFT code (PAW, 480 eV, dipole correction) relaxed up to 6 Å on each side of the interface, and the same atoms of each slab alone, for up to three pairs of endings. The values are those of the pair with the highest work of separation less the cost of its two cuts, which is the potential's less what the bare slabs gain in DFT. Band edges are those of the unstrained bulk crystals in HSE06, plus any spin–orbit shift from r²SCAN in VASP, lined up by the atoms' potentials in each slab's middle, and followed to the interface along any field there.", "check_against_measurements": {"summary": "The valence offsets were compared with published measurements on 103 pairs, whatever face was measured, and the conduction offsets on 40, many of them derived from measured gaps. They were 0.91 and 0.93 eV off (root mean square). Half of the valence offsets were within 0.38 eV, but 19 missed by over 1 eV, and the worst by 3.9 eV. Sorted afterwards, those with a face that is said to be made neutral by a partly filled plane, or with a warning of a field, did no better than predicting no change, and those with a gap of over 6 eV were about 1.2 eV off. The work and the dipole are unchecked. About a fifth of the library was added after this comparison: most of its magnets, ordered alloys and semimetals, every crystal of over 24 atoms, and those with Pr, Nd or a noble gas.", "properties": {"valence offset": {"bar": "missed, with a mean error in a change of 0.92 eV, against a bar of 0.35 and 1.76 for predicting no change", "least_change_taken_as_resolved": "0.95 eV"}, "conduction offset": {"bar": "missed, with a mean error in a change of 0.70 eV, against a bar of 0.35 and 1.42 for predicting no change", "least_change_taken_as_resolved": "0.95 eV"}}}, "warnings": ["Nothing tests how far the two crystals would react in time, or whether this interface could be grown. Other faces, endings or oxygen contents can give very different values."], "substrate": {"formula": "SnS2", "space_group": "P-3m1", "lattice_lengths_A": [3.664, 3.664, 5.928], "face": "(0001)", "cells_in_the_ending": 1, "outer_planes_before_relaxing": "S, Sn at 1.5 Å, S at 2.9 Å", "on_the_relaxed_bare_face": "each element's outermost atom lies at a depth of 0.0 Å for S and 1.5 Å for Sn", "hse06_gap_eV": 2.28, "r2scan_rvv10_gap_without_spin_orbit_coupling_eV": 1.69, "spin_orbit_coupling_included": true, "bare_ionisation_energy_eV": 7.31, "bare_electron_affinity_eV": 5.03}, "film": {"formula": "CdSe", "space_group": "P6_3mc", "lattice_lengths_A": [4.328, 4.328, 7.049], "face": "(10-10)", "cells_in_the_ending": 1, "outer_planes_before_relaxing": "CdSe, CdSe at 1.2 Å", "on_the_relaxed_bare_face": "each element's outermost atom lies at a depth of 0.0 Å for Se and 0.8 Å for Cd", "note": "The lattice lengths are the unstrained crystal's, and the bare levels the strained film's.", "hse06_gap_eV": 1.46, "r2scan_rvv10_gap_without_spin_orbit_coupling_eV": 1.08, "spin_orbit_coupling_included": true, "bare_ionisation_energy_eV": 6.22, "bare_electron_affinity_eV": 4.76}, "fit": "3 cells of CdSe(10-10) on 8 of SnS₂(0001), with [0001] along [11-20], in 93.0 Å² and 168 atoms; the film is strained by +4.0% and −2.3% in the plane and −0.6% along its normal", "values": {"valence_offset_eV": 1.13, "conduction_offset_eV": 0.3, "work_of_separation_J_per_m2": 0.2, "shortest_distance_across_A": 3.29, "interface_dipole_eV": 0.03, "alignment": "staggered (type II), with the lower conduction edge in SnS₂ and the higher valence edge in CdSe"}, "standard_errors": {}, "definitions": {"valence_offset_eV": "The film's valence edge less the substrate's.", "conduction_offset_eV": "The film's conduction edge less the substrate's.", "work_of_separation_J_per_m2": "The energy to part the interface into two relaxed slabs, with the film still strained.", "shortest_distance_across_A": "The shortest distance between an atom of the substrate and one of the film.", "interface_dipole_eV": "How far joining raises the film's levels against the substrate's, from where a common vacuum level puts them."}, "search": ["the learned potential PET-MAD, with D3's dispersion, relaxed 32 placings, and has a work of separation of 0.23 J/m² for this one", "SnS₂ ends, before relaxing and in one cell of its face, in S, Sn at 1.5 Å, S at 2.9 Å", "CdSe ends, before relaxing and in one cell of its face, in CdSe, CdSe at 1.2 Å"], "other_endings": [], "bonding": "shortest distance across 3.29 Å (Se–S, the film's atom first); contacts within 1.17 times their covalent radii and 0.7 Å of both atoms' shortest: none", "structure": {"cell_A": [[7.328, 0.0, 0.0], [0.0, 12.692, 0.0], [0.0, 0.0, 57.6]], "symbols": "S Sn S S Sn S S Sn S S Sn S S Sn S S Sn S S Sn S S Sn S S Sn S S Sn S S Sn S S Sn S S Sn S S Sn S S Sn S S Sn S S Sn S S Sn S S Sn S S Sn S S Sn S S Sn S S Sn S S Sn S S Sn S S Sn S S Sn S S Sn S S Sn S S Sn S S Sn S S Sn S Cd Se Cd Se Cd Se Cd Se Cd Se Cd Se Cd Se Cd Se Cd Se Cd Se Cd Se Cd Se Cd Se Cd Se Cd Se Cd Se Cd Se Cd Se Cd Se Cd Se Cd Se Cd Se Cd Se Cd Se Cd Se Cd Se Cd Se Cd Se Cd Se Cd Se Cd Se Cd Se Cd Se Cd Se Cd Se Cd Se", "substrate_atoms": 96, "positions_from_the_learned_potential_A": [[1.83, 1.06, 6.91], [0.0, 0.0, 8.37], [7.33, 2.12, 9.84], [1.83, 1.06, 12.83], [0.0, 0.0, 14.3], [7.33, 2.12, 15.76], [1.83, 1.06, 18.76], [0.0, 0.0, 20.23], [7.33, 2.12, 21.69], [1.83, 1.01, 24.71], [7.32, 12.69, 26.19], [0.01, 2.17, 27.58], [5.5, 1.06, 6.91], [3.67, 0.0, 8.37], [3.66, 2.12, 9.84], [5.5, 1.06, 12.83], [3.66, 0.0, 14.3], [3.66, 2.12, 15.76], [5.5, 1.06, 18.76], [3.66, 0.0, 20.23], [3.66, 2.12, 21.69], [5.49, 1.03, 24.71], [3.66, 12.68, 26.19], [3.66, 2.12, 27.63], [3.67, 4.23, 6.91], [1.83, 3.18, 8.37], [1.83, 5.29, 9.84], [3.66, 4.23, 12.83], [1.83, 3.17, 14.3], [1.83, 5.29, 15.76], [3.66, 4.23, 18.76], [1.83, 3.17, 20.23], [1.83, 5.29, 21.69], [3.63, 4.19, 24.64], [1.83, 3.16, 26.12], [1.83, 5.28, 27.59], [1.83, 7.41, 6.91], [0.0, 6.35, 8.37], [7.33, 8.46, 9.84], [1.83, 7.4, 12.83], [0.0, 6.35, 14.3], [7.33, 8.46, 15.76], [1.83, 7.4, 18.76], [0.0, 6.35, 20.23], [7.33, 8.46, 21.69], [1.84, 7.4, 24.65], [7.31, 6.34, 26.08], [0.01, 8.39, 27.57], [0.0, 4.23, 6.91], [5.5, 3.18, 8.37], [5.5, 5.29, 9.84], [7.33, 4.23, 12.83], [5.5, 3.17, 14.3], [5.5, 5.29, 15.76], [7.33, 4.23, 18.76], [5.5, 3.17, 20.23], [5.5, 5.29, 21.69], [0.0, 4.23, 24.65], [5.48, 3.17, 26.1], [5.45, 5.29, 27.53], [5.5, 7.41, 6.91], [3.67, 6.35, 8.37], [3.66, 8.46, 9.84], [5.5, 7.4, 12.83], [3.66, 6.35, 14.3], [3.66, 8.46, 15.76], [5.5, 7.4, 18.76], [3.66, 6.35, 20.23], [3.66, 8.46, 21.69], [5.47, 7.43, 24.65], [3.65, 6.34, 26.09], [3.65, 8.44, 27.63], [3.67, 10.58, 6.91], [1.83, 9.52, 8.37], [1.83, 11.64, 9.84], [3.66, 10.58, 12.83], [1.83, 9.52, 14.3], [1.83, 11.63, 15.76], [3.66, 10.58, 18.76], [1.83, 9.52, 20.23], [1.83, 11.63, 21.69], [3.65, 10.58, 24.72], [1.83, 9.5, 26.15], [1.82, 11.62, 27.68], [0.0, 10.58, 6.91], [5.5, 9.52, 8.37], [5.5, 11.64, 9.84], [7.33, 10.58, 12.83], [5.5, 9.52, 14.3], [5.5, 11.63, 15.76], [7.33, 10.58, 18.76], [5.5, 9.52, 20.23], [5.5, 11.63, 21.69], [7.32, 10.58, 24.72], [5.49, 9.51, 26.17], [5.48, 11.61, 27.65], [5.35, 5.19, 49.86], [2.96, 5.19, 50.69], [2.21, 3.07, 49.34], [6.77, 3.07, 49.25], [5.85, 7.3, 46.75], [3.17, 7.31, 46.82], [2.22, 5.19, 45.54], [6.87, 5.19, 45.53], [5.89, 5.19, 43.07], [3.2, 5.19, 43.08], [2.22, 3.07, 41.82], [6.87, 3.07, 41.81], [5.89, 7.3, 39.34], [3.2, 7.31, 39.35], [2.22, 5.19, 38.09], [6.87, 5.19, 38.08], [5.89, 5.19, 35.62], [3.2, 5.19, 35.63], [2.22, 3.08, 34.35], [6.87, 3.07, 34.38], [5.93, 7.31, 31.87], [3.16, 7.32, 31.86], [1.84, 5.19, 31.07], [6.7, 5.18, 30.59], [5.35, 9.42, 49.86], [2.96, 9.42, 50.69], [2.21, 7.3, 49.34], [6.77, 7.3, 49.25], [5.85, 11.53, 46.75], [3.17, 11.54, 46.82], [2.22, 9.42, 45.54], [6.87, 9.42, 45.53], [5.89, 9.42, 43.07], [3.2, 9.42, 43.08], [2.22, 7.31, 41.82], [6.87, 7.3, 41.81], [5.89, 11.53, 39.34], [3.2, 11.54, 39.35], [2.22, 9.42, 38.09], [6.87, 9.42, 38.08], [5.89, 9.42, 35.62], [3.2, 9.42, 35.63], [2.22, 7.3, 34.35], [6.86, 7.3, 34.38], [5.87, 11.55, 31.97], [3.12, 11.54, 31.87], [1.75, 9.42, 31.15], [6.6, 9.47, 30.6], [5.35, 0.96, 49.86], [2.96, 0.96, 50.69], [2.21, 11.53, 49.34], [6.77, 11.53, 49.25], [5.85, 3.07, 46.75], [3.17, 3.07, 46.82], [2.22, 0.96, 45.54], [6.87, 0.96, 45.53], [5.89, 0.95, 43.07], [3.2, 0.96, 43.08], [2.22, 11.54, 41.82], [6.87, 11.53, 41.81], [5.89, 3.07, 39.34], [3.2, 3.07, 39.35], [2.22, 0.96, 38.09], [6.87, 0.96, 38.08], [5.89, 0.95, 35.62], [3.2, 0.96, 35.63], [2.23, 11.54, 34.37], [6.88, 11.53, 34.42], [5.92, 3.06, 31.88], [3.16, 3.06, 31.85], [1.75, 0.96, 31.13], [6.61, 0.92, 30.58]], "relaxed_positions_A": [[1.83, 1.06, 6.91], [0.0, 0.0, 8.37], [7.33, 2.12, 9.84], [1.83, 1.06, 12.83], [0.0, 0.0, 14.3], [7.33, 2.12, 15.76], [1.83, 1.06, 18.76], [0.0, 0.0, 20.23], [7.33, 2.12, 21.69], [1.83, 1.01, 24.72], [7.32, 12.69, 26.22], [0.01, 2.18, 27.59], [5.5, 1.06, 6.91], [3.67, 0.0, 8.37], [3.66, 2.12, 9.84], [5.5, 1.06, 12.83], [3.66, 0.0, 14.3], [3.66, 2.12, 15.76], [5.5, 1.06, 18.76], [3.66, 0.0, 20.23], [3.66, 2.12, 21.69], [5.49, 1.03, 24.72], [3.66, 12.68, 26.21], [3.66, 2.13, 27.63], [3.67, 4.23, 6.91], [1.83, 3.18, 8.37], [1.83, 5.29, 9.84], [3.66, 4.23, 12.83], [1.83, 3.17, 14.3], [1.83, 5.29, 15.76], [3.66, 4.23, 18.76], [1.83, 3.17, 20.23], [1.83, 5.29, 21.69], [3.64, 4.19, 24.63], [1.83, 3.16, 26.11], [1.83, 5.29, 27.58], [1.83, 7.41, 6.91], [0.0, 6.35, 8.37], [7.33, 8.46, 9.84], [1.83, 7.4, 12.83], [0.0, 6.35, 14.3], [7.33, 8.46, 15.76], [1.83, 7.4, 18.76], [0.0, 6.35, 20.23], [7.33, 8.46, 21.69], [1.84, 7.4, 24.64], [7.31, 6.33, 26.09], [0.02, 8.39, 27.58], [0.0, 4.23, 6.91], [5.5, 3.18, 8.37], [5.5, 5.29, 9.84], [7.33, 4.23, 12.83], [5.5, 3.17, 14.3], [5.5, 5.29, 15.76], [7.33, 4.23, 18.76], [5.5, 3.17, 20.23], [5.5, 5.29, 21.69], [-0.01, 4.23, 24.64], [5.48, 3.17, 26.11], [5.44, 5.3, 27.54], [5.5, 7.41, 6.91], [3.67, 6.35, 8.37], [3.66, 8.46, 9.84], [5.5, 7.4, 12.83], [3.66, 6.35, 14.3], [3.66, 8.46, 15.76], [5.5, 7.4, 18.76], [3.66, 6.35, 20.23], [3.66, 8.46, 21.69], [5.48, 7.44, 24.65], [3.65, 6.34, 26.08], [3.65, 8.44, 27.63], [3.67, 10.58, 6.91], [1.83, 9.52, 8.37], [1.83, 11.64, 9.84], [3.66, 10.58, 12.83], [1.83, 9.52, 14.3], [1.83, 11.63, 15.76], [3.66, 10.58, 18.76], [1.83, 9.52, 20.23], [1.83, 11.63, 21.69], [3.66, 10.58, 24.72], [1.83, 9.5, 26.16], [1.82, 11.62, 27.68], [0.0, 10.58, 6.91], [5.5, 9.52, 8.37], [5.5, 11.64, 9.84], [7.33, 10.58, 12.83], [5.5, 9.52, 14.3], [5.5, 11.63, 15.76], [7.33, 10.58, 18.76], [5.5, 9.52, 20.23], [5.5, 11.63, 21.69], [7.32, 10.58, 24.73], [5.49, 9.51, 26.19], [5.48, 11.62, 27.67], [5.36, 5.19, 49.87], [2.97, 5.19, 50.7], [2.22, 3.07, 49.35], [6.78, 3.07, 49.26], [5.86, 7.3, 46.76], [3.18, 7.31, 46.83], [2.23, 5.19, 45.55], [6.88, 5.19, 45.54], [5.9, 5.19, 43.08], [3.21, 5.19, 43.09], [2.23, 3.08, 41.83], [6.88, 3.07, 41.82], [5.9, 7.3, 39.35], [3.21, 7.31, 39.36], [2.23, 5.19, 38.1], [6.88, 5.19, 38.09], [5.9, 5.19, 35.63], [3.21, 5.19, 35.63], [2.22, 3.08, 34.39], [6.87, 3.07, 34.38], [5.92, 7.31, 31.88], [3.16, 7.33, 31.87], [1.84, 5.19, 31.19], [6.71, 5.18, 30.58], [5.36, 9.42, 49.87], [2.97, 9.42, 50.7], [2.22, 7.3, 49.35], [6.78, 7.3, 49.26], [5.86, 11.53, 46.76], [3.18, 11.54, 46.83], [2.23, 9.42, 45.55], [6.88, 9.42, 45.54], [5.9, 9.42, 43.08], [3.21, 9.42, 43.09], [2.23, 7.31, 41.83], [6.88, 7.3, 41.82], [5.9, 11.53, 39.35], [3.21, 11.54, 39.36], [2.23, 9.42, 38.1], [6.88, 9.42, 38.09], [5.9, 9.42, 35.63], [3.21, 9.42, 35.63], [2.22, 7.3, 34.39], [6.87, 7.3, 34.38], [5.86, 11.55, 31.98], [3.13, 11.54, 31.88], [1.74, 9.42, 31.21], [6.61, 9.47, 30.6], [5.36, 0.96, 49.87], [2.97, 0.96, 50.7], [2.22, 11.54, 49.35], [6.78, 11.53, 49.26], [5.86, 3.07, 46.76], [3.18, 3.08, 46.83], [2.23, 0.96, 45.55], [6.88, 0.96, 45.54], [5.9, 0.96, 43.08], [3.21, 0.96, 43.09], [2.23, 11.54, 41.83], [6.88, 11.53, 41.82], [5.9, 3.07, 39.35], [3.21, 3.08, 39.36], [2.23, 0.96, 38.1], [6.88, 0.96, 38.09], [5.9, 0.96, 35.63], [3.21, 0.96, 35.63], [2.23, 11.54, 34.4], [6.88, 11.53, 34.42], [5.92, 3.07, 31.89], [3.17, 3.05, 31.87], [1.74, 0.96, 31.2], [6.61, 0.92, 30.58]], "largest_force_eV_per_A": 0.027}, "run_times": ["structure search with the learned potential PET-MAD and D3 (168 atoms): 289 s on 16 vCPUs (AMD EPYC).", "r²SCAN+rVV10 potentials and edges of a bulk crystal in our DFT code, 2 runs (3 to 4 atoms): 4 to 6 s each on 16 vCPUs (AMD EPYC).", "HSE06 band edges of a bulk crystal in our DFT code, 2 runs (3 to 4 atoms): 7 to 26 s each on 16 vCPUs (Intel Xeon).", "r²SCAN+rVV10 relaxation of a slab in our DFT code, 3 runs (72 to 168 atoms): 26 to 271 s each on 16 vCPUs (AMD EPYC).", "r²SCAN+rVV10 single point of a slab in our DFT code, 3 runs (72 to 168 atoms): 26 to 407 s each on 16 vCPUs (AMD EPYC, Intel Xeon)."]}